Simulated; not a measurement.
{"material": "R-3m B₆P(0001) on R-3m Ca₂Pt₃O₈(0001)", "family": "junctions of semiconductors and insulators", "design": {"substrate": "Ca2Pt3O8", "film": "B6P", "fit": 1}, "method": "One abrupt interface between two stoichiometric slabs in vacuum, at 0 K, with the film strained to the substrate. Indices are on the axes of each space group's standard setting. Each crystal was relaxed beforehand in r²SCAN+rVV10 in VASP. The learned potential PET-MAD ranked its faces and endings, and with D3 chose the arrangement, and but for magnetic metals and some other magnets set the film's thinning and inner displacements and each slab's far face, which DFT holds as they are. r²SCAN+rVV10 in our DFT code (PAW, 480 eV, dipole correction) relaxed up to 6 Å on each side of the interface, and the same atoms of each slab alone, for up to three pairs of endings. The values are those of the pair with the highest work of separation less the cost of its two cuts, which is the potential's less what the bare slabs gain in DFT. That pair's bare substrate is then looked up in a table, made once beforehand, of the slabs that this library's calculations relaxed for the same cut of that face. The lowest in the same cell and on the same k-mesh is taken, unless one on another mesh, or in a smaller cell that tiles this one, is clearly lower. Any with more paired anions is passed over. The table's slab is run as it stands, in this cell and on this k-mesh, and here it's 0.08 J/m² lower than the search's own. So the work of separation, the substrate's bare levels and the dipole are that slab's. The bare film is the search's own, and may not be its lowest. The field that carries the joined cell's band edges to the interface is still fitted with the search's own slab. Band edges are those of the unstrained bulk crystals in HSE06, plus any spin–orbit shift, lined up by the atoms' potentials in each slab's middle, and followed to the interface along any field there. The spin–orbit shifts of Ca₂Pt₃O₈ are from r²SCAN in VASP.", "check_against_measurements": {"summary": "The valence offsets were compared with published measurements on 103 pairs, whatever face was measured, and the conduction offsets on 40, many of them derived from measured gaps. They were 0.91 and 0.93 eV off (root mean square). Half of the valence offsets were within 0.38 eV, but 19 missed by over 1 eV, and the worst by 3.9 eV. Sorted afterwards, those with a face that is said to be made neutral by a partly filled plane, or with a warning of a field, did no better than predicting no change, and those with a gap of over 6 eV were about 1.2 eV off. The work and the dipole are unchecked. About a fifth of the library was added after this comparison: most of its magnets, ordered alloys and semimetals, every crystal of over 24 atoms, and those with Pr, Nd or a noble gas.", "properties": {"valence offset": {"bar": "missed, with a mean error in a change of 0.92 eV, against a bar of 0.35 and 1.76 for predicting no change", "least_change_taken_as_resolved": "0.95 eV"}, "conduction offset": {"bar": "missed, with a mean error in a change of 0.70 eV, against a bar of 0.35 and 1.42 for predicting no change", "least_change_taken_as_resolved": "0.95 eV"}}}, "known_limit": "Our DFT code often warns that a k-mesh, which is shifted off Γ, lacks the crystal's symmetry. For 107 bulk crystals with that warning, the HSE06 gaps were within 0.1 eV of VASP's. Its effect on the slabs is untested.", "warnings": ["Nothing tests how far the two crystals would react in time, or whether this interface could be grown. Other faces, endings or oxygen contents can give very different values."], "caution": "Some of these results are doubtful; see the notes after them.", "substrate": {"formula": "Ca2Pt3O8", "space_group": "R-3m", "lattice_lengths_A": [6.228, 6.228, 15.309], "face": "(0001)", "cells_in_the_ending": 1, "outer_planes_before_relaxing": "Ca, O₄ at 1.2 Å, Pt₃ at 2.2 Å", "on_the_relaxed_bare_face": "each element's outermost atom lies at a depth of 0.0 Å for Ca, 0.7 Å for O and 1.8 Å for Pt", "hse06_gap_eV": 2.94, "r2scan_rvv10_gap_without_spin_orbit_coupling_eV": 1.42, "spin_orbit_coupling_included": true, "bare_ionisation_energy_eV": 4.19, "bare_electron_affinity_eV": 1.26}, "film": {"formula": "B6P", "space_group": "R-3m", "lattice_lengths_A": [5.972, 5.972, 11.814], "face": "(0001)", "cells_in_the_ending": 1, "outer_planes_before_relaxing": "B₃, P at 0.5 Å, B₃ at 1.1 Å, B₃ at 1.7 Å", "on_the_relaxed_bare_face": "each element's outermost atom lies at a depth of 0.0 Å for B and 0.3 Å for P", "note": "The lattice lengths are the unstrained crystal's, and the bare levels the strained film's.", "hse06_gap_eV": 3.2, "r2scan_rvv10_gap_without_spin_orbit_coupling_eV": 2.64, "spin_orbit_coupling_included": false, "bare_ionisation_energy_eV": 7.26, "bare_electron_affinity_eV": 4.06}, "fit": "1 cell of B₆P(0001) on 1 of Ca₂Pt₃O₈(0001), with [1-210] along [1-210], in 33.6 Å² and 135 atoms; the film is strained by +4.3% and +4.3% in the plane and −1.4% along its normal", "values": {"valence_offset_eV": -0.68, "conduction_offset_eV": -0.42, "work_of_separation_J_per_m2": 3.9, "shortest_distance_across_A": 1.39, "interface_dipole_eV": 2.38, "alignment": "staggered (type II), with the lower conduction edge in B₆P and the higher valence edge in Ca₂Pt₃O₈"}, "standard_errors": {}, "definitions": {"valence_offset_eV": "The film's valence edge less the substrate's.", "conduction_offset_eV": "The film's conduction edge less the substrate's.", "work_of_separation_J_per_m2": "The energy to part the interface into two relaxed slabs, with the film still strained.", "shortest_distance_across_A": "The shortest distance between an atom of the substrate and one of the film.", "interface_dipole_eV": "How far joining raises the film's levels against the substrate's, from where a common vacuum level puts them."}, "search": ["the learned potential PET-MAD, with D3's dispersion, relaxed 32 placings, and has a work of separation of 4.29 J/m² for this one, against its own bare slabs", "Ca₂Pt₃O₈ ends, before relaxing and in one cell of its face, in Ca, O₄ at 1.2 Å, Pt₃ at 2.2 Å", "B₆P ends, before relaxing and in one cell of its face, in B₃, P at 0.5 Å, B₃ at 1.1 Å, B₃ at 1.7 Å"], "other_endings": [], "bonding": "shortest distance across 1.39 Å (B–O, the film's atom first); contacts within 1.17 times their covalent radii and 0.7 Å of both atoms' shortest: B–O 8.9 per nm² at 1.39–1.43 Å, P–O 3.0 per nm² at 1.57 Å", "structure": {"cell_A": [[6.228, 0.0, 0.0], [-3.114, 5.393, 0.0], [0.0, 0.0, 56.0]], "symbols": "Ca O O O O Pt Pt Pt O O O O Ca Ca O O O O Pt Pt Pt O O O O Ca Ca O O O O Pt Pt Pt O O O O Ca Ca O O O O Pt Pt Pt O O O O Ca Ca O O O O Pt Pt Pt O O O O Ca B B B P B B B B B B P B B B B B B P B B B B B B P B B B B B B P B B B B B B P B B B B B B P B B B B B B P B B B B B B P B B B B B B P B B B", "substrate_atoms": 65, "positions_from_the_learned_potential_A": [[6.22, 0.0, 6.51], [1.75, 1.01, 7.15], [4.47, 1.02, 7.15], [3.11, 3.38, 7.15], [0.0, 3.6, 7.23], [1.56, 2.7, 8.22], [3.11, 0.01, 8.22], [4.66, 2.7, 8.22], [3.11, 1.8, 9.2], [1.4, 4.41, 9.29], [-1.4, 4.41, 9.29], [-0.0, 1.98, 9.29], [0.0, 0.0, 10.48], [-0.0, 3.6, 11.08], [1.72, 4.59, 12.23], [-1.72, 4.59, 12.23], [0.0, 1.61, 12.23], [3.11, 1.8, 12.36], [4.67, 0.9, 13.32], [3.11, 3.6, 13.32], [1.56, 0.9, 13.32], [0.0, 0.0, 14.28], [4.51, 2.6, 14.41], [1.72, 2.6, 14.41], [3.11, 0.19, 14.41], [0.0, 3.6, 15.55], [3.11, 1.8, 16.2], [-1.39, 2.79, 17.33], [1.39, 2.79, 17.33], [0.0, 5.21, 17.33], [3.11, 5.39, 17.46], [-1.56, 4.49, 18.42], [0.0, 1.8, 18.42], [1.56, 4.49, 18.42], [0.0, 3.6, 19.39], [1.39, 0.8, 19.51], [4.83, 0.8, 19.51], [3.11, 3.78, 19.51], [3.11, 1.8, 20.65], [0.0, 0.0, 21.3], [1.72, 0.99, 22.43], [4.51, 0.99, 22.43], [3.11, 3.41, 22.43], [-0.0, 3.6, 22.56], [1.56, 2.7, 23.53], [3.11, 0.0, 23.53], [-1.56, 2.7, 23.53], [3.11, 1.8, 24.49], [1.39, 4.4, 24.62], [-1.39, 4.4, 24.62], [-0.0, 1.99, 24.62], [6.17, 0.01, 25.92], [0.03, 3.68, 26.22], [1.31, 5.14, 27.43], [-1.58, 4.62, 27.75], [0.22, 1.64, 27.8], [2.63, 2.38, 27.67], [4.95, 0.98, 28.9], [3.46, 3.58, 29.0], [1.83, 0.94, 28.82], [-2.22, 5.14, 30.26], [-0.68, 2.36, 30.42], [2.16, 2.49, 30.23], [3.48, 0.15, 30.02], [0.57, 3.61, 29.01], [0.03, 2.97, 49.49], [-1.59, 2.97, 49.49], [-0.78, 1.57, 49.49], [2.34, 0.7, 49.23], [3.94, 1.63, 48.61], [0.73, 1.63, 48.61], [-0.78, 4.25, 48.61], [0.7, 3.35, 47.94], [3.97, 3.35, 47.94], [5.45, 0.8, 47.94], [2.33, 4.3, 47.45], [4.48, 1.94, 46.91], [0.19, 1.94, 46.91], [-0.77, 3.61, 46.91], [3.31, 1.27, 45.8], [1.36, 1.26, 45.8], [-0.77, 4.97, 45.8], [2.34, 4.3, 45.19], [-2.2, 5.26, 44.76], [0.66, 5.28, 44.76], [2.32, 2.35, 44.76], [3.76, 1.54, 44.08], [0.9, 1.51, 44.08], [-0.76, 4.45, 44.08], [-0.78, 2.5, 43.6], [1.37, 0.14, 43.04], [3.31, 0.15, 43.04], [2.33, 1.82, 43.04], [3.3, 4.86, 41.92], [1.37, 4.85, 41.92], [2.34, 3.18, 41.92], [-0.78, 2.5, 41.35], [0.92, 3.46, 40.88], [3.77, 3.49, 40.88], [5.43, 0.55, 40.88], [-2.47, 5.14, 40.2], [0.9, 5.1, 40.19], [2.35, 2.65, 40.19], [2.33, 0.7, 39.72], [1.37, 3.74, 39.15], [3.31, 3.74, 39.15], [5.45, 0.02, 39.15], [0.19, 3.06, 38.04], [-1.75, 3.05, 38.04], [-0.78, 1.38, 38.04], [2.34, 0.7, 37.47], [4.03, 1.66, 37.0], [0.66, 1.69, 37.0], [-0.8, 4.15, 37.0], [0.64, 3.34, 36.31], [4.01, 3.31, 36.31], [5.47, 0.85, 36.31], [2.33, 4.3, 35.87], [4.48, 1.93, 35.28], [0.2, 1.94, 35.29], [-0.78, 3.62, 35.27], [3.3, 1.26, 34.15], [1.38, 1.25, 34.18], [-0.76, 4.96, 34.14], [2.32, 4.31, 33.62], [-2.23, 5.24, 33.15], [0.68, 5.27, 33.08], [2.31, 2.4, 33.15], [3.77, 1.58, 32.48], [0.84, 1.54, 32.54], [-0.76, 4.41, 32.46], [-0.79, 2.47, 32.0], [1.4, 0.15, 31.5], [3.17, 0.29, 31.43], [2.26, 1.81, 31.51]], "relaxed_positions_A": [[6.22, 0.0, 6.51], [1.75, 1.01, 7.15], [4.47, 1.02, 7.15], [3.11, 3.38, 7.15], [0.0, 3.6, 7.23], [1.56, 2.7, 8.22], [3.11, 0.01, 8.22], [4.66, 2.7, 8.22], [3.11, 1.8, 9.2], [1.4, 4.41, 9.29], [-1.4, 4.41, 9.29], [-0.0, 1.98, 9.29], [0.0, 0.0, 10.48], [-0.0, 3.6, 11.08], [1.72, 4.59, 12.23], [-1.72, 4.59, 12.23], [0.0, 1.61, 12.23], [3.11, 1.8, 12.36], [4.67, 0.9, 13.32], [3.11, 3.6, 13.32], [1.56, 0.9, 13.32], [0.0, 0.0, 14.28], [4.51, 2.6, 14.41], [1.72, 2.6, 14.41], [3.11, 0.19, 14.41], [0.0, 3.6, 15.55], [3.11, 1.8, 16.2], [-1.39, 2.79, 17.33], [1.39, 2.79, 17.33], [0.0, 5.21, 17.33], [3.11, 5.39, 17.46], [-1.56, 4.49, 18.42], [0.0, 1.8, 18.42], [1.56, 4.49, 18.42], [0.0, 3.6, 19.39], [1.39, 0.8, 19.51], [4.83, 0.8, 19.51], [3.11, 3.78, 19.51], [3.11, 1.8, 20.65], [0.0, 0.0, 21.3], [1.72, 0.99, 22.43], [4.51, 0.99, 22.43], [3.11, 3.41, 22.43], [0.0, 3.6, 22.56], [1.56, 2.7, 23.53], [3.11, 0.0, 23.53], [-1.56, 2.7, 23.53], [3.11, 1.8, 24.49], [1.39, 4.4, 24.62], [-1.39, 4.4, 24.62], [0.0, 1.99, 24.62], [6.17, 0.01, 25.93], [0.03, 3.67, 26.22], [1.3, 5.15, 27.4], [-1.56, 4.64, 27.74], [0.21, 1.65, 27.78], [2.59, 2.44, 27.65], [4.96, 0.98, 28.89], [3.46, 3.61, 28.98], [1.84, 0.97, 28.79], [-2.18, 5.16, 30.25], [-0.66, 2.38, 30.41], [2.17, 2.52, 30.23], [3.54, 0.13, 30.06], [0.58, 3.62, 28.98], [0.05, 2.99, 49.54], [-1.57, 2.99, 49.53], [-0.76, 1.59, 49.53], [2.35, 0.72, 49.27], [3.95, 1.65, 48.65], [0.75, 1.65, 48.65], [-0.76, 4.27, 48.65], [0.72, 3.37, 47.99], [3.99, 3.37, 47.98], [5.46, 0.82, 47.98], [2.35, 4.32, 47.49], [4.5, 1.97, 46.95], [0.2, 1.96, 46.96], [-0.76, 3.63, 46.95], [3.32, 1.29, 45.84], [1.37, 1.28, 45.84], [-0.75, 4.99, 45.84], [2.35, 4.32, 45.23], [-2.18, 5.28, 44.81], [0.67, 5.3, 44.8], [2.34, 2.37, 44.8], [3.77, 1.56, 44.12], [0.91, 1.53, 44.12], [-0.74, 4.47, 44.12], [-0.76, 2.52, 43.65], [1.38, 0.16, 43.08], [3.32, 0.17, 43.08], [2.35, 1.84, 43.08], [3.32, 4.88, 41.96], [1.38, 4.87, 41.96], [2.36, 3.2, 41.96], [-0.76, 2.52, 41.39], [0.93, 3.48, 40.92], [3.79, 3.51, 40.92], [5.45, 0.57, 40.92], [-2.45, 5.16, 40.24], [0.91, 5.13, 40.24], [2.37, 2.67, 40.24], [2.35, 0.72, 39.77], [1.38, 3.76, 39.2], [3.32, 3.76, 39.2], [5.46, 0.04, 39.2], [0.2, 3.08, 38.08], [-1.73, 3.08, 38.08], [-0.76, 1.4, 38.08], [2.35, 0.72, 37.51], [4.05, 1.68, 37.04], [0.67, 1.71, 37.04], [-0.78, 4.17, 37.04], [0.66, 3.36, 36.36], [4.03, 3.33, 36.36], [5.48, 0.87, 36.35], [2.35, 4.32, 35.89], [4.5, 1.96, 35.31], [0.22, 1.96, 35.32], [-0.76, 3.64, 35.31], [3.33, 1.29, 34.17], [1.38, 1.28, 34.2], [-0.75, 4.98, 34.17], [2.34, 4.33, 33.63], [-2.21, 5.27, 33.15], [0.69, 5.3, 33.1], [2.32, 2.41, 33.16], [3.78, 1.6, 32.48], [0.86, 1.56, 32.54], [-0.74, 4.44, 32.47], [-0.77, 2.5, 31.97], [1.42, 0.18, 31.48], [3.2, 0.31, 31.42], [2.28, 1.83, 31.48]], "largest_force_eV_per_A": 0.049}, "notes_on_the_results": {"warnings": ["The joined cell has rearranged, moving an atom of Ca in Ca₂Pt₃O₈ by 2.0 Å, and another search could end elsewhere.", "The method joins the film to the table's slab again only where under 0.5 J/m² of work is left, so this joined cell is the search's own, and may not be the lowest. A lower one would have a higher work, and could have another line-up and dipole.", "The comparison with measurements had each search's own bare slabs and joined cell, so it doesn't test a work that is found this way."]}, "run_times": ["structure search with the learned potential PET-MAD and D3 (135 atoms): 409 s on 16 vCPUs (AMD EPYC).", "r²SCAN+rVV10 potentials and edges of a bulk crystal in our DFT code, 2 runs (13 to 14 atoms): 3 to 8 s each on 16 vCPUs (AMD EPYC, Intel Xeon).", "HSE06 band edges of a bulk crystal in our DFT code, 2 runs (13 to 14 atoms): 8 to 10 s each on 16 vCPUs (AMD EPYC).", "r²SCAN+rVV10 relaxation of a slab in our DFT code, 3 runs (65 to 135 atoms): 147 to 374 s each on 16 vCPUs (AMD EPYC).", "r²SCAN+rVV10 single point of a slab in our DFT code, 3 runs (65 to 135 atoms): 15 to 82 s each on 16 vCPUs (AMD EPYC).", "r²SCAN+rVV10 single point of the table's slab in our DFT code (65 atoms): 71 s on 16 vCPUs (Intel Xeon).", "HSE06 band edges of Ca₂Pt₃O₈, at listed points and over the zone, in our DFT code (13 atoms): 19 s on 16 vCPUs (AMD EPYC).", "HSE06 band edges of B₆P, at listed points and over the zone, in our DFT code (14 atoms): 13 s on 16 vCPUs (AMD EPYC)."]}